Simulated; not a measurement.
{"formula": "Rb3TaPo2S2", "space_group": "Fmm2", "property": "band gap", "method": {"name": "HSE06, without phonons or spin–orbit coupling, but for the values that name the coupling", "program": "dft", "known_error": "We have no test against measurement on compounds of Po or At, and in our tests on 56 of Tl, Pb or Bi, HSE06 without spin–orbit coupling missed the measured gap by 0.5 eV on average, and was usually too wide."}, "notes": ["The change that spin–orbit coupling makes to the gap is from HSE06 made self-consistent with it.", "In our tests on 16 gaps under 4 eV, HSE06 with the coupling was 0.2 eV narrower than measured on average, and it can be 1 eV narrower in an ionic crystal.", "Coordinates of k are in the reciprocal axes of the conventional cell.", "The remaining notes are on the crystal's structure and ground state.", "Nearly all the compounds of Po from which the hull is built are copies of like elements' compounds, so a missing competing phase is likelier than usual."], "values": {"band_gap_eV": 2.21, "gap_type": "direct", "valence_top_at": "zone-boundary point k = (0, 0, 1)", "conduction_bottom_at": "zone-boundary point k = (0, 0, 1)", "least_direct_gap_eV": 2.21, "band_gap_with_spin_orbit_eV": 1.83, "gap_type_with_spin_orbit": "indirect", "least_direct_gap_with_spin_orbit_eV": 1.89}, "structure": {"cell": {"a": 11.489, "b": 12.315, "c": 8.828}, "sites": [["Rb", "4a", 0, 0, 0], ["Rb", "8b", 0.25, 0.25, 0.1102], ["Ta", "4a", 0, 0, 0.5337], ["Po", "8c", 0, 0.1836, 0.3579], ["S", "8d", 0.1591, 0, 0.681]], "relaxed_in": "r²SCAN+rVV10", "starting_structure": "a guess, made by putting other elements into another crystal's structure, with its cell estimated from like compounds, by learned potentials and a fit to DFT's volumes"}, "ground_state": {"method": "r²SCAN+rVV10", "program": "dft", "energy_above_hull_meV_per_atom": 80, "band_gap_eV": 1.79, "band_gap_with_spin_orbit_eV": 1.44, "magnetic_order": "none"}, "run_times": {"this_property": ["HSE06 single point (8 atoms, 32 k-points): 25 s on 16 vCPUs (Intel Xeon).", "HSE06 single point with band energies (8 atoms, 16 k-points, bands at 2 k-points): 17 s on 16 vCPUs (Intel Xeon).", "HSE06+SOC single point with band energies (8 atoms, 16 k-points, bands at 2 k-points): 4.3 min on 16 vCPUs (Intel Xeon).", "Together these used 80 vCPU-minutes."]}}